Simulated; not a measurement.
{"formula": "KBiTe2O8", "space_group": "C2/c", "property": "orbital make-up of the electronic states", "method": {"name": "r²SCAN, with Löwdin's projections of the states", "program": "our DFT code", "known_error": "In our tests on 61 crystals, our DFT code and VASP agreed within 0.05 eV on a centre and 1 point on a share nine times in ten, but another choice of orbitals often changes a share by 10 to 60% of itself, and typically moves a centre by 0.1 eV, or by 0.3 for an early metal's d and 0.7 for a metal's p."}, "notes": ["Our DFT code projects the states on free atoms' orbitals, made orthogonal by Löwdin's method, and our own script averages over energy, so counts and shares are approximate.", "A shell's centre is the mean energy of the middle 80% of its filled states, over all its element's atoms, and its marks are the means around their 10% and 90% points. Its count includes its share of the bonds, so a formally empty shell has one too.", "What a shell has below the lowest energy that is counted, as in the 2s bands of N, O and F, is left out, so its count can be short.", "Energies are from the valence-band top, and states are counted down to −12 eV, or −17 for K 3p, Bi 6s and Te 5s. A shell may have gaps between its marks, so its centre is a mean and needn't be a level. Weight in a distant band can pull a mark far out, and the centre too.", "The shares of the highest filled and the lowest empty state are means over any states that are degenerate with them. Those within 0.3 eV can differ, since a flatter band nearby can outweigh that state.", "The rest of the states lies in shells that aren't named, such as most elements' outer s, or in no orbital, as between the atoms. Most metals' empty p shells aren't projected on, so their neighbours' counts and shares take in part of that weight.", "These states are calculated without spin–orbit coupling, which would split Bi 6p and Te 5p.", "The remaining notes are on the crystal's structure and ground state.", "With spin–orbit coupling a gap in r²SCAN is usually too narrow, so it needn't be nearer the real one than the gap without."], "structure": {"cell": {"a": 10.723, "b": 11.182, "c": 7.317, "beta": 130.04}, "sites": [["K", "4e", 0, 0.2131, 0.25], ["Bi", "4e", 0, 0.8008, 0.25], ["Te", "8f", 0.19, 0.4903, 0.695], ["O", "8f", 0.0194, 0.3943, 0.9731], ["O", "8f", 0.129, 0.087, 0.6756], ["O", "8f", 0.1871, 0.4363, 0.4372], ["O", "8f", 0.2117, 0.1526, 0.1422]], "relaxed_in": "r²SCAN", "starting_structure": "a guess, made by putting other elements into another crystal's structure, and relaxing or resizing it with learned potentials"}, "values": {"filled_shells": {"K 3p": {"electrons_per_atom": 6.0, "centre_eV": -11.35, "lower_mark_eV": -11.4, "upper_mark_eV": -11.3}, "Bi 6s": {"electrons_per_atom": 1.8, "centre_eV": -7.51, "lower_mark_eV": -10.7, "upper_mark_eV": -0.5}, "Bi 6p": {"electrons_per_atom": 1.2, "centre_eV": -4.02, "lower_mark_eV": -7.1, "upper_mark_eV": -1.5}, "Te 5s": {"electrons_per_atom": 0.7, "centre_eV": -10.0, "lower_mark_eV": -11.5, "upper_mark_eV": -6.4}, "Te 5p": {"electrons_per_atom": 1.3, "centre_eV": -5.73, "lower_mark_eV": -8.3, "upper_mark_eV": -3.4}, "O 2p": {"electrons_per_atom": 5.0, "centre_eV": -2.63, "lower_mark_eV": -6.7, "upper_mark_eV": -0.9}}, "shares_within_0.3_eV_of_the_valence_band_top_percent": {"O 2p": 78, "Bi 6s": 15, "Bi 6p": 3, "Te 5p": 1, "the rest": 2}, "shares_within_0.3_eV_of_the_conduction_band_bottom_percent": {"O 2p": 42, "Te 5s": 30, "Bi 6p": 12, "Te 5p": 1, "Bi 6s": 1, "the rest": 13}, "shares_of_the_highest_filled_state_percent": {"O 2p": 80, "Bi 6s": 15, "Bi 6p": 2, "Te 5p": 1, "the rest": 2}, "shares_of_the_lowest_empty_state_percent": {"O 2p": 40, "Te 5s": 30, "Bi 6p": 15, "Te 5p": 1, "the rest": 14}}, "ground_state": {"method": "r²SCAN", "program": "our DFT code", "energy_above_hull_meV_per_atom": 0, "magnetic_order": "none"}, "notes_on_the_results": {"notes": ["The highest energy at which K 3p holds most of the states is −11.19 eV, with no empty range between that and the next filled states.", "The remaining notes are on the crystal's structure and ground state.", "Without spin–orbit coupling, a wide gap in r²SCAN of an oxide of Bi is typically within about 10% of the measured edge of absorption."]}, "run_times": {"this_property": ["Our DFT code, r²SCAN single point with density of states (24 atoms, 80 k-points, 810-point k-mesh for the density of states): 2.2 min on 16 vCPUs (Intel Xeon)."]}}